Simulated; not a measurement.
{"what": "One F atom of 5 eV hits bare Si(100), with buckled dimers (p(2×2)), along the normal, as an ion from a plasma would", "aimed_at": "a point 0.1 Å from the highest Si atom", "series": "Other records change one of the energy, the projectile, the angle, the aim and the surface.", "method": "Born–Oppenheimer dynamics on r²SCAN forces from plane-wave PAW DFT in VASP, at a cutoff of 400 eV, with the PAW files Si_GW, H_GW and F_GW_new, the Γ point, Gaussian smearing of 0.08 eV and no dipole correction. Our script moved the atoms by velocity Verlet, with a varying time step. The slab was relaxed in r²SCAN, to forces of 0.04 eV/Å, and starts at rest, with no thermal or zero-point motion. The F arrives as a neutral atom with 5 eV far from the surface, and stands for an ion that has been neutralised on its way in. It starts spin-polarised, and the total spin is free to change. The atoms at the slab's back are on weak springs, with friction and a mass of at least 16 daltons, so that they take up the shock as a deep solid would. Atoms over 6.1 Å to the side of the first contact have a weaker friction, which takes up what would have spread sideways, unless the projectile has touched them or they're off their sites. Spin-polarised states are tried as atoms come loose. They're also tried every 70 steps while a bond is broken. If a trial's state is lower, and the atom or group that gains the moment is loose, that gets the difference back as motion, having been pulled back by too high a state. Otherwise the difference is lost. Whatever comes clear of the slab is taken out of the cell, and its energy is corrected for the rest of its way by calculating it and the slab apart. The run ends 60 fs after the last atom had 1 eV or was on its way out, or at a limit of time or steps. It goes on for up to 510 fs after the hardest collision while a halogen, or a projectile heavier than He, is driven in and most of the energy is potential, since it may then rebound. If a bond has changed, an atom other than H is over 2 Å from its place, or the slab has gained or lost an atom, it's then relaxed with its back held, which is a sudden quench.", "surface": "The slab was cut from the bulk crystal, with 7 atomic layers and an H-capped back. The lowest 2 layers and their H are held. The p(2×2) buckling stands in for the real face's closely related c(4×2). For this impact it was repeated sideways, to 2 times the area and thickened by 2.7 Å of its crystal. The cell is Si₁₄₄H₃₂, over 236 Å², and 11.9 Å thick. Here only 64 atoms count as its back, and the rest are free.", "known_errors": "This is one trajectory, and no yield or mean. The first collision changes smoothly with the aim and the energy, but what leaves and what damage stays can change wholly with a shift of a few tenths of an Å, as a real surface's vibrations would bring. The surface is undamaged, where one under a plasma is soon disordered. The electrons stay in their ground state, so an ion's neutralisation energy and any heating of the electrons are left out. Along the part of its path that lies no more than 1 Å outside the slab, Lindhard and Scharff's formula puts the projectile's loss to them at 0.3 eV (6% of its energy), which is only a rough guide for so slow an atom. The usual cells' sizes and frictions were tested with the learned potential NEP89 and a ZBL repulsion, on 780 impacts of Ar at 25 to 75 eV on 13 surfaces, against cells of about 800 to 1,500 atoms, which for the amorphous ones were wider but no deeper. The projectile's fate was the same in 97%, and the energy that it kept differed by a mean 0.4% of the impact's. Where either cell lost an atom off its top, both lost as many in about 70%. The counts of broken bonds differed by 28% of their mean. This sort of impact hasn't been checked against measurements.", "doubts": ["Some of these results are doubtful; see the notes after them."], "depths": "Depths count down from the host's top, which is the highest atom of its own elements in the slab at rest, outside any loose molecule, and are negative above that. Bonds are judged by distance.", "first_atoms_near_the_line_of_flight_in_r²SCAN": [{"atom": "Si", "depth_Å": 0.01, "off_the_line_by_Å": 0.1, "bonded_to": "3 Si", "its_shortest_bond_Å": 2.32}, {"atom": "Si", "depth_Å": 1.45, "off_the_line_by_Å": 1.82, "bonded_to": "4 Si", "its_shortest_bond_Å": 2.33}, {"atom": "Si", "depth_Å": 1.45, "off_the_line_by_Å": 1.99, "bonded_to": "4 Si", "its_shortest_bond_Å": 2.33}, {"atom": "Si", "depth_Å": 4.31, "off_the_line_by_Å": 1.22, "bonded_to": "4 Si", "its_shortest_bond_Å": 2.33}], "outcome_in_r²SCAN": "The F stays, and once relaxed lies 0.6 Å above the host's top, bonded to 1 Si (1.62 Å). Nothing leaves within 324 fs. Once relaxed, atoms of the slab that have moved by over 1 Å: 1 Si (it began 1.4 Å beneath the host's top). The furthest move is 1.01 Å. Bonds between its remaining atoms that are broken: 1 Si–Si. New ones: 1 Si–Si (2.46 Å).", "the_trajectory_in_r²SCAN": {"fs": 324, "steps": 140, "the_projectile's_greatest_depth_Å": 0.33, "its_closest_approaches_Å": {"Si": 1.19}, "greatest_kinetic_energy_of_one_of_the_slab's_atoms_eV": {"Si": {"in_the_trajectory": 9.26, "from_a_head-on_collision_of_two_free_atoms": 4.81}}, "where_the_energy_is_at_the_end_eV": {"the_motion_of_all_that_left": 0.0, "the_motion_of_all_that_stayed": 3.25, "potential_energy": 0.17, "taken_up_by_friction": 1.58, "lost_by_the_total's_error": 0.0}, "some_steps": {"columns": ["fs", "the projectile's depth, Å", "its kinetic energy, eV", "its nearest atom, Å", "the slab's kinetic energy, eV", "the potential energy, eV"], "rows": [[1.2, -3.31, 5.95, "Si 3.32", 0.0, -0.95], [9.1, -2.68, 6.68, "Si 2.68", 0.01, -1.68], [16.4, -2.04, 8.64, "Si 2.02", 0.07, -3.69], [22.9, -1.41, 8.21, "Si 1.35", 0.09, -3.35], [26.1, -1.19, 1.07, "Si 1.19", 2.61, 1.47], [51.6, -1.51, 0.07, "Si 3.18", 5.32, -0.36], [94.4, -1.35, 0.15, "Si 3.43", 2.59, 2.29], [127.4, -0.75, 0.83, "Si 2.78", 2.23, 1.91], [169.5, 0.28, 0.61, "Si 1.73", 3.71, 0.52], [217.5, -0.07, 0.93, "Si 1.56", 3.14, 0.45], [237.3, -0.34, 0.67, "Si 1.84", 3.94, -0.28], [297.3, -0.59, 0.23, "Si 1.59", 4.24, -0.77]]}}, "the_hardest_collision": {"about": "The step with the greatest force on the projectile, before anything had left. Its potential energy counts from the slab at rest and the projectile far away, and is a single point in each method on r²SCAN's structures. ", "fs": 26.1, "depth_Å": -1.19, "nearest_atom": "Si", "distance_Å": 1.19, "r²SCAN_force_eV_per_Å": 47.0, "the_projectile's_kinetic_energy_eV": 1.07, "potential_energy_eV": {"r²SCAN": 1.47, "r²SCAN+rVV10": 1.43, "PBEsol": 1.29, "RPBE": 2.24}, "the_methods'_spread": "0.95 eV, which is 19% of the impact's energy"}, "afterwards": {"about": "The slab was relaxed in r²SCAN to forces of 0.05 eV/Å, which can leave a few tenths of an eV of strain. The lasting energy is that of this slab over the untouched slab's and the free projectile's. The other methods' are single points on r²SCAN's structures. One k-point couples the damage to its periodic images, so each method's value includes +0.28 eV, by which a shifted 2×2 mesh changes r²SCAN's on the same structures.", "lasting_energy_eV (negative is downhill)": {"r²SCAN": -4.51, "r²SCAN+rVV10": -4.59, "PBEsol": -4.95, "RPBE": -4.08}, "methods_on_its_sign": "they agree", "starting_places_with_no_like_atom_within_1_Å": "1 Si", "net_moment_before_and_after_μB": [0.0, 1.0], "the_projectile's_place": "-0.40 2.72 0.61", "the_furthest_moves_of_over_1_Å": ["Si from 0.82 1.62 -1.45 to 0.30 2.05 -0.69"]}, "starting_structure": {"about": "36 atoms at and beneath the first contact, relaxed in r²SCAN. All places are in Cartesian Å, with x and y from the aim, and z from the host's top. The line of flight crosses x = y = 0 at z = -0.01.", "cell": [[10.872, 10.872, 0.0], [-10.872, 10.872, 0.0], [0.0, 0.0, 25.9]], "r²SCAN_gap_on_these_k-points_eV": 0.43, "atoms": ["Si 4.44 0.87 0.00", "Si -1.00 -4.56 0.00", "Si -1.00 6.31 0.00", "Si -6.43 0.87 0.00", "Si -0.09 -0.03 -0.01", "Si -3.97 3.84 -0.70", "Si 1.47 -1.60 -0.71", "Si 2.88 2.43 -0.71", "Si -2.56 -3.00 -0.71", "Si 0.66 -3.66 -1.43", "Si -4.78 1.78 -1.43", "Si 6.10 1.78 -1.43", "Si 3.53 -0.79 -1.44", "Si -1.91 4.65 -1.43", "Si 0.82 1.62 -1.45", "Si -1.75 -0.95 -1.45", "Si 3.69 4.49 -1.45", "Si -4.62 -3.81 -1.45", "Si -0.55 3.14 -2.67", "Si -3.26 0.42 -2.67", "Si 4.89 -2.30 -2.68", "Si 2.17 -5.02 -2.67", "Si 2.18 0.41 -2.98", "Si -0.54 -2.30 -2.98", "Si 4.90 3.13 -2.98", "Si -1.93 1.80 -4.08", "Si 0.84 4.47 -4.08", "Si -4.60 -0.96 -4.08", "Si 3.51 -3.64 -4.08", "Si 0.79 -0.92 -4.31", "Si 3.55 1.75 -4.31", "Si -1.88 -3.68 -4.31", "Si -0.60 0.47 -5.55", "Si 2.19 -2.32 -5.55", "Si 2.16 3.15 -5.55", "Si -3.28 -2.28 -5.55"]}, "notes_on_the_results": {"doubts": ["The total energy rose by up to 0.15 eV (3% of the impact's energy). By the end it was only 0.00 eV off."]}, "run_times": ["r²SCAN relaxation in VASP (176 atoms): 1,310 s on 32 vCPUs (Intel Xeon).", "single points of a free atom or molecule in VASP, in several spin states (r²SCAN) (1 atoms): 80 s on 16 vCPUs (AMD EPYC).", "a leg of a r²SCAN trajectory in VASP, 7 runs (177 atoms): 2,690 to 8,386 s each on 32 vCPUs (AMD EPYC, Intel Xeon).", "r²SCAN relaxation in VASP, after an impact (177 atoms): 6,692 s on 32 vCPUs (AMD EPYC).", "single points in VASP (r²SCAN, r²SCAN+rVV10, PBEsol, RPBE), 3 runs (176 to 177 atoms): 286 to 958 s each on 32 vCPUs (AMD EPYC, Intel Xeon).", "single points of a free atom or molecule in VASP, in several spin states (r²SCAN, r²SCAN+rVV10, PBEsol, RPBE) (1 atoms): 267 s on 16 vCPUs (AMD EPYC).", "single point in VASP (r²SCAN), 2 runs (176 to 177 atoms): 540 to 1,348 s each on 32 vCPUs (Intel Xeon).", "r²SCAN single point in VASP, with Bader's charges by critic2 (176 atoms): 283 s on 32 vCPUs (AMD EPYC)."]}